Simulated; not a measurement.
{"property": "segregation of a dopant, solute or vacancy to a planar fault", "host": "ZnSe", "host_structure": "zinc-blende", "fault": "coherent twin boundary on (1 1 1)", "guest": "Al on a site of Zn, at a charge of +1", "series": ["Guests on sites of Zn at the coherent twin boundary on (1 1 1) in zinc-blende ZnSe"], "definition": "A segregation energy is that of the cell with the guest at a site, less that with it at the reference, 7.8 Å from the fault's middle. A negative one means that the fault binds the guest. The twin is a rotated one, which keeps the crystal's polarity. The cell has a uniform background of opposite charge, and no free carriers. The record is for this charge alone, which needn't be the stable one. The fault is polar: in r²SCAN an electron's potential energy steps by +0.006 eV across it, as the height rises towards the cation face. So a positive guest lies 0.006 eV higher anywhere below the fault, until free carriers screen the step. Its energies are shifted to count from the crystal on the other side, with the repeated cell's own field taken out. Every method takes r²SCAN's step, so they agree more than they otherwise would.", "method": "r²SCAN, with plane waves and PAW, in a fixed periodic cell of 240 sites, in which the faults lie 16 Å apart and the guest 13.9 Å from its images. The learned potential PET-MAD, which knows no charge, relaxed 20 starts, with the guest or its neighbours pushed off each site. r²SCAN relaxed every atom, from each ideal site, shaken and without symmetry. The plane waves faded out smoothly about a cutoff of 450 eV, with Gaussian smearing of 0.01 eV, and energies are taken to zero width. The k-mesh was 2×2×1, shifted off Γ. The DFT code's search for lower electronic states ran on each final structure, and included magnetic ones. HSE06 and PBEsol repeated the main sites as single points on r²SCAN's structures, at 300 and 300 eV. The structures were scaled by 0.994 for PBEsol, which brings the pure host to that functional's own volume. There is no spin–orbit coupling, and no vibration or temperature. Neighbours are listed out to 2.99 Å, or to 1.22 times the nearest one's distance if that is more.", "known_errors": "No segregation energy has been checked against a measurement. Wider or longer cells moved ten guests' energies by 0.003 eV (3%) on average, and at most by 0.019. A search with about three times the starts, and harder shakes, changed one of 32 cases drawn at random by over 0.01 eV: an interstitial H, by 0.08. None of those guests had a lone pair.", "segregation_energy_on_the_site_nearest_the_fault's_middle_eV": {"r2SCAN": 0.006, "HSE06": 0.008, "PBEsol": 0.005}, "agreement": "Every method is within 0.01 of zero.", "lowest_site_near_the_fault": {"height_ang": 2.05, "segregation_energy_eV": {"r2SCAN": -0.009, "HSE06": -0.009, "PBEsol": -0.011}}, "sites": [{"height_ang": -1.23, "segregation_energy_eV": {"r2SCAN": 0.006, "HSE06": 0.008, "PBEsol": 0.005}, "r2SCAN": {"without_the_guest": {"stacking": "hexagonal", "neighbours_ang": "4 Se at 2.456", "bader_charge_e": 0.84}, "neighbours_ang": "4 Se at 2.417", "move_off_the_site_ang": 0.0, "bader_charge_e": 2.24, "gap_on_a_mesh_that_misses_the_band_edges_eV": 2.34}}, {"height_ang": 2.05, "segregation_energy_eV": {"r2SCAN": -0.009, "HSE06": -0.009, "PBEsol": -0.011}, "r2SCAN": {"without_the_guest": {"stacking": "cubic", "neighbours_ang": "4 Se at 2.454", "bader_charge_e": 0.84}, "neighbours_ang": "4 Se at 2.415", "move_off_the_site_ang": 0.0, "bader_charge_e": 2.24, "gap_on_a_mesh_that_misses_the_band_edges_eV": 2.35}}, {"height_ang": -4.51, "segregation_energy_eV": {"r2SCAN": 0.006}, "r2SCAN": {"without_the_guest": {"stacking": "cubic", "neighbours_ang": "4 Se at 2.454", "bader_charge_e": 0.84}, "neighbours_ang": "4 Se at 2.415", "move_off_the_site_ang": 0.01, "bader_charge_e": 2.24, "gap_on_a_mesh_that_misses_the_band_edges_eV": 2.34}}, {"height_ang": 5.32, "segregation_energy_eV": {"r2SCAN": 0.0}, "r2SCAN": {"without_the_guest": {"stacking": "cubic", "neighbours_ang": "4 Se at 2.454", "bader_charge_e": 0.84}, "neighbours_ang": "4 Se at 2.415", "move_off_the_site_ang": 0.0, "bader_charge_e": 2.24, "gap_on_a_mesh_that_misses_the_band_edges_eV": 2.34}}, {"height_ang": -7.78, "role": "the reference", "stands_at_eV": 0.006, "r2SCAN": {"without_the_guest": {"stacking": "cubic", "neighbours_ang": "4 Se at 2.454", "bader_charge_e": 0.84}, "neighbours_ang": "4 Se at 2.415", "move_off_the_site_ang": 0.0, "bader_charge_e": 2.24, "gap_on_a_mesh_that_misses_the_band_edges_eV": 2.34}}], "clean_fault_r2SCAN": {"energy_mJ_per_m2": 9.2, "expansion_along_the_normal_ang": 0.012, "volume_for_each_site_ang3": 22.76}, "perfect_crystal_r2SCAN": {"space_group": "F-43m (216)", "unstrained_cell_to_which_the_indices_refer": {"a_ang": 5.667, "b_ang": 5.667, "c_ang": 5.667, "alpha": 90.0, "beta": 90.0, "gamma": 90.0}, "bulk_modulus_at_fixed_shape_and_sites_GPa": 65, "unstrained_gap_eV": 1.88}, "structures_r2SCAN": {"about": "The atoms are those nearest the guest, in Å from it, with z along the fault's normal.", "cell_ang": [[12.021, -6.94, 0.0], [0.0, 13.88, 0.0], [0.0, 0.0, 32.739]], "at_a_height_of_-1.23_ang": ["Al 0.000 0.000 0.000", "Se 1.971 1.138 -0.812", "Se -0.001 -2.276 -0.812", "Se -1.971 1.138 -0.812", "Se 0.000 0.000 2.418", "Zn 4.034 -0.033 0.023", "Zn 2.045 -3.477 0.023", "Zn 1.989 3.511 0.023", "Zn -2.046 -3.478 0.024", "Zn -4.035 -0.033 0.024", "Zn -1.989 3.511 0.023", "Zn -1.991 1.149 -3.328", "Zn 1.990 1.149 -3.329", "Zn 2.043 1.180 3.287", "Zn 0.000 -2.298 -3.329", "Zn 0.000 -2.359 3.287", "Zn -2.043 1.180 3.287"], "at_the_reference": ["Al 0.000 0.000 0.000", "Se 0.000 0.000 2.412", "Se 1.971 1.138 -0.809", "Se 0.000 -2.277 -0.809", "Se -1.972 1.138 -0.808", "Zn 4.034 -0.032 0.021", "Zn 1.989 3.510 0.021", "Zn -2.045 -3.478 0.021", "Zn 2.045 -3.478 0.021", "Zn -4.035 -0.032 0.021", "Zn -1.990 3.511 0.021", "Zn -2.044 -1.180 3.279", "Zn 2.044 -1.180 3.279", "Zn 0.000 2.360 3.279", "Zn -1.990 1.149 -3.325", "Zn 1.990 1.149 -3.326", "Zn 0.000 -2.298 -3.326"]}, "run_times": ["r²SCAN relaxation of the perfect crystal, in the DFT code (2 atoms): 9 s on 8 vCPUs (AMD EPYC).", "r²SCAN relaxation of a fault, with single points of it and of the perfect crystal, in the DFT code, 2 runs (20 to 44 atoms): 309 to 900 s each on 16 vCPUs (Intel Xeon).", "a search of a guest's sites and forms on the learned potential PET-MAD (240 atoms): 94 s on 16 vCPUs (Intel Xeon).", "r²SCAN runs of the wide cell without a guest, in the DFT code, 2 runs (240 atoms): 46 to 770 s each on 16 vCPUs (AMD EPYC, Intel Xeon).", "r²SCAN relaxation and single point of a guest at one site, in the DFT code, 5 runs (240 atoms): 1,295 to 1,711 s each on 16 vCPUs (AMD EPYC, AMD EPYC 9755, Intel Xeon).", "HSE06 single points on r²SCAN's structures, in the DFT code (240 atoms): 101 s on one H100.", "PBEsol search for the perfect crystal's volume, in the DFT code (2 atoms): 4 s on 8 vCPUs (AMD EPYC).", "PBEsol single points on r²SCAN's structures, in the DFT code, 3 runs (240 atoms): 333 to 380 s each on 16 vCPUs (AMD EPYC, Intel Xeon)."]}